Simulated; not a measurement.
{"material": "P4₂/n Ag₄SiO₄(101) on P-3m1 GeSb₄Te₇(0001)", "family": "junctions of semiconductors and insulators", "design": {"substrate": "GeSb4Te7", "film": "Ag4SiO4", "fit": 1}, "method": "Our DFT code. r²SCAN+rVV10 with PAW at 480 eV and a dipole correction, on two stoichiometric slabs that meet at one interface, in vacuum. A metal's slab is about 12 Å thick, and another's about 18 to 22 Å, or less in the densest crystals. The learned potential PET-MAD, with D3, thins the strained film, relaxes each slab's far face, and searches the placings of a few stored endings. It moves a magnetic metal, and some other magnets, only as a whole, and those thin as a usual metal does. For up to three pairs of endings, DFT then relaxes up to 6 Å on each side of the interface, with the rest of the film rigid, and the same atoms of each slab alone. The values are those of the pair with the highest work of separation less the cost of its two cuts, which is the potential's less what the bare slabs gain in DFT. Band edges are the unstrained bulk crystals' in HSE06, plus spin–orbit shifts from r²SCAN in VASP where an element is as heavy as Cu (in a magnet, only with Se, Br, Te or I). They are lined up by the atoms' potentials in each slab's middle, and followed to the interface along any field there. Where a metal's carriers enter r²SCAN's own bands, they are read just behind the relaxed atoms. The crystals were relaxed once beforehand in VASP's r²SCAN+rVV10, and PET-MAD ranked their faces.", "check_against_measurements": {"summary": "The valence offsets were compared with published measurements on 103 pairs, whatever face was measured, and the conduction offsets on 40, many of them derived from measured gaps. They were 0.91 and 0.93 eV off (root mean square). Half of the valence offsets were within 0.38 eV, but 19 missed by over 1 eV, and the worst by 3.9 eV. Sorted afterwards, those with a face that is said to be made neutral by a partly filled plane, or with a warning of a field, did no better than predicting no change, and those with a gap of over 6 eV were about 1.2 eV off. The work and the dipole are unchecked. About a fifth of the library was added after this comparison: most of its magnets, ordered alloys and semimetals, every crystal of over 24 atoms, and those with Pr, Nd or a noble gas.", "properties": {"valence offset": {"bar": "missed, with a mean error in a change of 0.92 eV, against a bar of 0.35 and 1.76 for predicting no change", "least_change_taken_as_resolved": "0.95 eV"}, "conduction offset": {"bar": "missed, with a mean error in a change of 0.70 eV, against a bar of 0.35 and 1.42 for predicting no change", "least_change_taken_as_resolved": "0.95 eV"}}}, "no_result": "The band edges of bulk GeSb₄Te₇ couldn't be calculated, so no DFT was run on the interface. The electrons did not reach self-consistency.", "run_times": ["r²SCAN+rVV10 potentials and edges of a bulk crystal in our DFT code, 2 runs (12 to 18 atoms): 8 to 17 s each on 16 vCPUs (AMD EPYC).", "HSE06 band edges of a bulk crystal in our DFT code, 2 runs (12 to 18 atoms): 10 to 36 s each on 16 vCPUs (AMD EPYC).", "structure search with the learned potential PET-MAD and D3 (156 atoms): 458 s on 16 vCPUs (AMD EPYC)."]}